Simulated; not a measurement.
{"formula": "SnNb3(PO4)6", "space_group": "R3", "property": "effective masses", "method": {"name": "r²SCAN without spin–orbit coupling or phonons, as the bare bands' conductivity masses, averaged over each edge's carriers at 300 K", "program": "The DFT code and BoltzTraP2 26.3.1", "known_error": "We have no test on magnets or on bands as narrow as its electrons' and holes', whose masses depend strongly on the functional, and whose real carriers often hop as small polarons."}, "notes": ["A carrier's mass is the harmonic mean over directions.", "The distance to the next band is the least at one k-point, among the states within 0.1 eV of the edge.", "A density-of-states mass is that of one band with both spins which would hold as many carriers.", "Spin–orbit coupling on its heavy atoms can change the masses markedly.", "The moments are held in their order, which a real crystal may have lost at 300 K. Another order, even of nearly the same energy, can halve or double a heavy mass.", "Coordinates of k are in the reciprocal axes of the conventional cell.", "The remaining notes are on the crystal's structure and ground state.", "r²SCAN can choose the wrong magnetic order, or give one to a crystal that really has none."], "caution": "Some of these results are doubtful; see the notes after them.", "values": {"electron_mass_mₑ": 4.1, "electron_masses_by_direction_mₑ": {"in the ab plane": 3.9, "along c": 4.4}, "electron_density_of_states_mass_mₑ": 5.7, "effective_density_of_conduction_states_at_300_K_per_cm3": 3.4e+20, "conduction_bottom_at": "near k = (0.37, −0.27, 0.5)", "distance_to_the_next_conduction_band_of_its_spin_eV": 0.03, "distance_to_the_conduction_bottom_of_the_other_spin_eV": 0.12, "hole_mass_mₑ": 11, "hole_masses_by_direction_mₑ": {"in the ab plane": 16, "along c": 7.4}, "hole_density_of_states_mass_mₑ": 8.6, "effective_density_of_valence_states_at_300_K_per_cm3": 6.3e+20, "valence_top_at": "near k = (0.22, 0.17, 0.06)", "distance_to_the_next_valence_band_of_its_spin_eV": "over 3", "distance_to_the_valence_top_of_the_other_spin_eV": "over 3"}, "structure": {"cell": {"a": 8.706, "c": 22.192}, "sites": [["Sn", "3a", 0, 0, -0.0005], ["Nb", "3a", 0, 0, 0.216], ["Nb", "3a", 0, 0, 0.4991], ["Nb", "3a", 0, 0, 0.7143], ["P", "9b", 0.0049, 0.2839, 0.1056], ["P", "9b", 0.0022, 0.7153, 0.6076], ["O", "9b", 0.0101, 0.8211, 0.5512], ["O", "9b", 0.0092, 0.819, 0.2651], ["O", "9b", 0.0484, 0.2138, 0.7636], ["O", "9b", 0.0589, 0.2152, 0.0513], ["O", "9b", 0.1546, 0.4757, 0.1162], ["O", "9b", 0.158, 0.4789, 0.8291], ["O", "9b", 0.1637, 0.707, 0.3297], ["O", "9b", 0.1773, 0.7184, 0.6123]], "relaxed_in": "r²SCAN", "starting_structure": "a guess, made by putting other elements into another crystal's structure, and relaxing or resizing it with learned potentials"}, "ground_state": {"method": "r²SCAN", "program": "dft", "energy_above_hull_meV_per_atom": 0, "magnetic_order": "ferromagnetic"}, "notes_on_the_results": {"notes": ["Holes, whose edge lies at a point near k = (0.22, 0.17, 0.06): 15.7 mₑ in the ab plane and 7.37 along c, with a harmonic mean of 11.4. Their density-of-states mass, that of one band with both spins which would hold as many carriers as all their valleys do, is 8.60 mₑ. At the edge's own wavevector, the next band of its spin lies 3.62 eV lower. Among the states within 0.1 eV of the edge, that vertical distance falls to about 3.52 eV. The other spin's edge lies about 3.59 eV lower.", "HSE06 puts the valence top at zone-boundary point k = (0.5, 0, 0.5), so the holes' masses may differ from these.", "The gap of these bands, 0.17 eV, is well under HSE06's, 1.05, but HSE06 can overstate the gaps of such compounds, so either may be the nearer.", "The real crystal may be a metal, without these band edges.", "The remaining notes are on the crystal's structure and ground state.", "Without a U, the gap in r²SCAN of a compound with moments on an open d shell can be several times too narrow."]}, "run_times": {"this_property": ["r²SCAN single point with band energies, 6 runs (34 atoms, 98 k-points, spin-polarised): from 32 s (bands at 2 k-points) to 5.9 min (bands at 320 k-points) on 16 vCPUs (AMD EPYC), summing to 17 min.", "BoltzTraP2, band interpolation and Boltzmann transport (34 atoms, 10 bands, 281 irreducible k-points): 4 s on 4 vCPUs (Intel Xeon).", "Together these used 4.7 vCPU-hours."]}}